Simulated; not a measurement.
{"series": "Reactions of Hf(CH3O)(MeCp)2(CH3), by its Hf–MeCp, at models of a dielectric's sites", "what_changes": "the site", "about": "These values are gathered from the members' own records, and the series may have further members that aren't given here. A pair of members is compared in the methods that have both. The methods disagree on it if two put it in opposite orders, each by more than any stated margin, and it's otherwise too close to tell if one is within that margin. Signs are counted likewise. A percentage is null where the mean size is within the margin. Agreement between methods doesn't show that they're right.", "quantities": [{"quantity": "the reaction's enthalpy at 298 K, in kJ/mol", "methods_and_checks": ["Single points in def2-TZVPD in PySCF, on ωB97X-D3(BJ) structures (or in a few cases ωB97X-V's) that the learned potential OrbMol-v2 proposed, with harmonic thermal terms. Each is one reaction of free molecules in the gas, which was listed by rule, and the pair may react faster in another way. Against measurements on small molecules, ωB97M-V missed three of our five marks. Its reaction enthalpies are off by 7 kJ/mol on average (8%) in 27 cases with no transition metal, which passed, and by 20 (24%) in 14 with one, which missed. Its 16 rates of abstraction are off threefold on average, which passed. Its 12 other rates are off twentyfold, and their changes between like cases by 106%, which missed. The worst are its only two of transition metals: Ti(NMe2)4 with NH3 is ten million times too slow, for no known reason, and Fe(CO)4 with H2, which changes spin, 20,000 times too fast. Its 20 activation energies are off by 7 kJ/mol (42%), which missed. In that order CCSD(T), which lacks that Ti case, is off by 6%, 16%, elevenfold, eightfold and 21%. Four more cases have no calculated rate. Nearly all the rates are of silanes and germanes, and none is of Mo, W, Ru, Rh or Ir, nor of an exchange between centres, a silylation, an addition to an oxo or a transfer of O. The second reactant is a small molecule that stands for one site of a surface, and its other groups only cap the bonds that would go on into the solid. It's free in the gas, so it lacks the solid's stiffness, crowding and neighbouring sites, and a cap that bends round and binds can set a value or a trend. Each molecule is taken as a monomer, though some dimerise, as many of Al's do. No site's model was checked against a measurement on a surface. So a small difference between two sites may be chance."], "members": [{"member": "a carbosilane ring of two Si (a low-k SiOCH, as cyclo[CH2SiH2CH2SiH2]), at its Si–C: Hf(CH3O)(MeCp)2(CH3) + cyclo[CH2SiH2CH2SiH2] → Hf(CH2SiH2CH2SiH2(cyclo[CHCHCHCHC(CH3)]))(CH3O)(MeCp)(CH3) (MeCp is methylcyclopentadienyl, C6H7)", "ωB97M-V": 38.5, "PW6B95-D3(BJ)": 53.2, "PBE0-D3(BJ)": 31.6, "r²SCAN-D4": 35.4}, {"member": "a hydride on nitride (silicon nitride, as SiH(NH2)3), at its Si–H: Hf(CH3O)(MeCp)2(CH3) + SiH(NH2)3 → HfH(CH3O)(MeCp)(CH3) + Si(NH2)3(cyclo[C(CH3)CHCHCHCH]) (MeCp is methylcyclopentadienyl, C6H7)", "ωB97M-V": 162.0, "PW6B95-D3(BJ)": 177.2, "PBE0-D3(BJ)": 157.4, "r²SCAN-D4": 158.0}, {"member": "a lone silanol, in its smallest model (silica, as SiH3OH), at its H–OSiH3: Hf(CH3O)(MeCp)2(CH3) + SiH3OH → Hf(OSiH3)(CH3O)(MeCp)(CH3) + MeCpH (MeCp is methylcyclopentadienyl, C6H7)", "ωB97M-V": -19.8, "PW6B95-D3(BJ)": -12.9, "PBE0-D3(BJ)": -22.3, "r²SCAN-D4": -29.4}, {"member": "a pair of neighbouring silanols (silica, as HOSiH2OSiH2OH), at its H–OSiH2OSiH2OH: Hf(CH3O)(MeCp)2(CH3) + HOSiH2OSiH2OH → Hf(OSiH2OSiH2OH)(CH3O)(MeCp)(CH3) + MeCpH (MeCp is methylcyclopentadienyl, C6H7)", "note": "In the product the new group has bent back and binds the metal again (Hf–O 2.51 Å, order 0.26), which lowers its enthalpy and entropy. A surface may not allow that, unless it's by a neighbouring group of the site itself.", "ωB97M-V": -43.4, "PW6B95-D3(BJ)": -34.3, "PBE0-D3(BJ)": -40.1, "r²SCAN-D4": -49.7}, {"member": "a phenolic hydroxyl (an oxidised carbon mask, or a resist, as C6H5OH), at its H–OC6H5: Hf(CH3O)(MeCp)2(CH3) + C6H5OH → Hf(OC6H5)(CH3O)(MeCp)(CH3) + MeCpH (MeCp is methylcyclopentadienyl, C6H7)", "note": "Its own record has doubts.", "ωB97M-V": -9.1, "PW6B95-D3(BJ)": -1.0, "PBE0-D3(BJ)": -12.2, "r²SCAN-D4": -18.2}, {"member": "a silanol on nitride (silicon nitride, as Si(OH)(NH2)3), at its H–OSi(NH2)3: Hf(CH3O)(MeCp)2(CH3) + Si(OH)(NH2)3 → Hf(OSi(NH2)3)(CH3O)(MeCp)(CH3) + MeCpH (MeCp is methylcyclopentadienyl, C6H7)", "ωB97M-V": -19.2, "PW6B95-D3(BJ)": -12.1, "PBE0-D3(BJ)": -21.7, "r²SCAN-D4": -27.1}, {"member": "a silanone, which is an Si=O (silica, as Si(O)(OSiH3)2), at its Si–O: Hf(CH3O)(MeCp)2(CH3) + Si(O)(OSiH3)2 → Hf(OSi(OSiH3)2(cyclo[C(CH3)CHCHCHCH]))(CH3O)(MeCp)(CH3) (MeCp is methylcyclopentadienyl, C6H7)", "ωB97M-V": -240.9, "PW6B95-D3(BJ)": -229.2, "PBE0-D3(BJ)": -246.4, "r²SCAN-D4": -240.9}, {"member": "a silazane ring of two Si (silicon nitride, as cyclo[NHSiH2NHSiH2]), at its H–cyclo[NSiH2NHSiH2]: Hf(CH3O)(MeCp)2(CH3) + cyclo[NHSiH2NHSiH2] → Hf(cyclo[NSiH2NHSiH2])(CH3O)(MeCp)(CH3) + MeCpH (MeCp is methylcyclopentadienyl, C6H7)", "note": "Its own record has doubts.", "ωB97M-V": 41.7, "PW6B95-D3(BJ)": 47.6, "PBE0-D3(BJ)": 35.5, "r²SCAN-D4": 33.7}, {"member": "a silazane ring of two Si (silicon nitride, as cyclo[NHSiH2NHSiH2]), at its Si–N: Hf(CH3O)(MeCp)2(CH3) + cyclo[NHSiH2NHSiH2] → Hf(NHSiH2NHSiH2(cyclo[C(CH3)CHCHCHCH]))(CH3O)(MeCp)(CH3) (MeCp is methylcyclopentadienyl, C6H7)", "note": "In the product the new group has bent back and binds the metal again (Hf–N 2.47 Å, order 0.28), which lowers its enthalpy and entropy. A surface may not allow that, unless it's by a neighbouring group of the site itself. Its own record has other doubts.", "ωB97M-V": 1.6, "PW6B95-D3(BJ)": 18.0, "PBE0-D3(BJ)": -1.1, "r²SCAN-D4": 0.3}, {"member": "a siloxane ring of three Si (silica, as cyclo[OSiH2OSiH2OSiH2]), at its Si–O: Hf(CH3O)(MeCp)2(CH3) + cyclo[OSiH2OSiH2OSiH2] → Hf(OSiH2OSiH2OSiH2(cyclo[C(CH3)CHCHCHCH]))(CH3O)(MeCp)(CH3) (MeCp is methylcyclopentadienyl, C6H7)", "note": "Its own record has doubts.", "ωB97M-V": 41.6, "PW6B95-D3(BJ)": 50.3, "PBE0-D3(BJ)": 32.3, "r²SCAN-D4": 34.9}, {"member": "a siloxane ring of two Si (silica, as cyclo[OSiH2OSiH2]), at its Si–O: Hf(CH3O)(MeCp)2(CH3) + cyclo[OSiH2OSiH2] → Hf(OSiH2OSiH2(cyclo[C(CH3)CHCHCHCH]))(CH3O)(MeCp)(CH3) (MeCp is methylcyclopentadienyl, C6H7)", "ωB97M-V": -69.7, "PW6B95-D3(BJ)": -59.0, "PBE0-D3(BJ)": -76.8, "r²SCAN-D4": -77.0}, {"member": "an amino group (silicon nitride, as Si(NH2)4), at its H–NHSi(NH2)3: Hf(CH3O)(MeCp)2(CH3) + Si(NH2)4 → Hf(NHSi(NH2)3)(CH3O)(MeCp)(CH3) + MeCpH (MeCp is methylcyclopentadienyl, C6H7)", "note": "In the product the new group has bent back and binds the metal again (Hf–N 2.41 Å, order 0.36), which lowers its enthalpy and entropy. A surface may not allow that, unless it's by a neighbouring group of the site itself.", "ωB97M-V": 35.4, "PW6B95-D3(BJ)": 39.8, "PBE0-D3(BJ)": 33.4, "r²SCAN-D4": 31.3}, {"member": "an amino group (silicon nitride, as Si(NH2)4), at its Si–NH2: Hf(CH3O)(MeCp)2(CH3) + Si(NH2)4 → Hf(CH3O)(MeCp)(CH3)(NH2) + Si(NH2)3(cyclo[C(CH3)CHCHCHCH]) (MeCp is methylcyclopentadienyl, C6H7)", "ωB97M-V": 138.1, "PW6B95-D3(BJ)": 149.4, "PBE0-D3(BJ)": 130.9, "r²SCAN-D4": 129.8}, {"member": "an imide bridge (silicon nitride, as SiH3NHSiH3), at its H–N(SiH3)2: Hf(CH3O)(MeCp)2(CH3) + SiH3NHSiH3 → Hf(N(SiH3)2)(CH3O)(MeCp)(CH3) + MeCpH (MeCp is methylcyclopentadienyl, C6H7)", "ωB97M-V": 43.3, "PW6B95-D3(BJ)": 48.5, "PBE0-D3(BJ)": 37.7, "r²SCAN-D4": 35.5}, {"member": "boron's hydroxyl (silica, as B(OH)(OSiH3)2), at its H–OB(OSiH3)2: Hf(CH3O)(MeCp)2(CH3) + B(OH)(OSiH3)2 → Hf(OB(OSiH3)2)(CH3O)(MeCp)(CH3) + MeCpH (MeCp is methylcyclopentadienyl, C6H7)", "note": "Its own record has doubts.", "ωB97M-V": -13.4, "PW6B95-D3(BJ)": -9.3, "PBE0-D3(BJ)": -13.6, "r²SCAN-D4": -19.3}], "agreement": {"margin": 4.0, "all methods": {"on_each_member's_sign": {"agree": 13, "disagree": 0, "too_close_to_tell": 2}, "on_each_pair's_order": {"agree": 92, "disagree": 1, "too_close_to_tell": 12}}, "PW6B95-D3(BJ) against ωB97M-V": {"on_each_member's_sign": {"agree": 13, "disagree": 0, "too_close_to_tell": 2}, "on_each_pair's_order": {"agree": 95, "disagree": 1, "too_close_to_tell": 9}, "mean_difference": 9.3, "mean_absolute_difference_as_percent_of_the_mean_size": 15.2, "mean_absolute_difference_in_changes_between_members_as_percent_of_their_mean_size": 4.8}, "PBE0-D3(BJ) against ωB97M-V": {"on_each_member's_sign": {"agree": 14, "disagree": 0, "too_close_to_tell": 1}, "on_each_pair's_order": {"agree": 95, "disagree": 0, "too_close_to_tell": 10}, "mean_difference": -4.14, "mean_absolute_difference_as_percent_of_the_mean_size": 7.5, "mean_absolute_difference_in_changes_between_members_as_percent_of_their_mean_size": 3.8}, "r²SCAN-D4 against ωB97M-V": {"on_each_member's_sign": {"agree": 14, "disagree": 0, "too_close_to_tell": 1}, "on_each_pair's_order": {"agree": 94, "disagree": 0, "too_close_to_tell": 11}, "mean_difference": -5.96, "mean_absolute_difference_as_percent_of_the_mean_size": 9.7, "mean_absolute_difference_in_changes_between_members_as_percent_of_their_mean_size": 3.4}}}, {"quantity": "the enthalpy of the fastest path's highest saddle over the free reactants at 298 K, in kJ/mol", "methods_and_checks": ["Single points in def2-TZVPD in PySCF, on ωB97X-D3(BJ) structures (or in a few cases ωB97X-V's) that the learned potential OrbMol-v2 proposed, with harmonic thermal terms. Each is one reaction of free molecules in the gas, which was listed by rule, and the pair may react faster in another way. Against measurements on small molecules, ωB97M-V missed three of our five marks. Its reaction enthalpies are off by 7 kJ/mol on average (8%) in 27 cases with no transition metal, which passed, and by 20 (24%) in 14 with one, which missed. Its 16 rates of abstraction are off threefold on average, which passed. Its 12 other rates are off twentyfold, and their changes between like cases by 106%, which missed. The worst are its only two of transition metals: Ti(NMe2)4 with NH3 is ten million times too slow, for no known reason, and Fe(CO)4 with H2, which changes spin, 20,000 times too fast. Its 20 activation energies are off by 7 kJ/mol (42%), which missed. In that order CCSD(T), which lacks that Ti case, is off by 6%, 16%, elevenfold, eightfold and 21%. Four more cases have no calculated rate. Nearly all the rates are of silanes and germanes, and none is of Mo, W, Ru, Rh or Ir, nor of an exchange between centres, a silylation, an addition to an oxo or a transfer of O. The second reactant is a small molecule that stands for one site of a surface, and its other groups only cap the bonds that would go on into the solid. It's free in the gas, so it lacks the solid's stiffness, crowding and neighbouring sites, and a cap that bends round and binds can set a value or a trend. Each molecule is taken as a monomer, though some dimerise, as many of Al's do. No site's model was checked against a measurement on a surface. So a small difference between two sites may be chance."], "members": [{"member": "a carbosilane ring of two Si (a low-k SiOCH, as cyclo[CH2SiH2CH2SiH2]), at its Si–C: Hf(CH3O)(MeCp)2(CH3) + cyclo[CH2SiH2CH2SiH2] → Hf(CH2SiH2CH2SiH2(cyclo[CHCHCHCHC(CH3)]))(CH3O)(MeCp)(CH3) (MeCp is methylcyclopentadienyl, C6H7)", "note": "The highest saddle is also held by another of the model's groups (Hf–H 2.17 Å, order 0.20). Unless that is a neighbouring group of the site itself, a surface may not offer it, so the saddle may lie too low.", "ωB97M-V": 202.2, "PW6B95-D3(BJ)": 185.0, "PBE0-D3(BJ)": 185.5, "r²SCAN-D4": 192.5}, {"member": "a hydride on nitride (silicon nitride, as SiH(NH2)3), at its Si–H: Hf(CH3O)(MeCp)2(CH3) + SiH(NH2)3 → HfH(CH3O)(MeCp)(CH3) + Si(NH2)3(cyclo[C(CH3)CHCHCHCH]) (MeCp is methylcyclopentadienyl, C6H7)", "note": "The highest saddle is also held by another of the model's groups (Hf–N 2.31 Å, order 0.53). Unless that is a neighbouring group of the site itself, a surface may not offer it, so the saddle may lie too low.", "ωB97M-V": 159.7, "PW6B95-D3(BJ)": 148.1, "PBE0-D3(BJ)": 147.3, "r²SCAN-D4": 147.5}, {"member": "a lone silanol, in its smallest model (silica, as SiH3OH), at its H–OSiH3: Hf(CH3O)(MeCp)2(CH3) + SiH3OH → Hf(OSiH3)(CH3O)(MeCp)(CH3) + MeCpH (MeCp is methylcyclopentadienyl, C6H7)", "ωB97M-V": 52.3, "PW6B95-D3(BJ)": 58.5, "PBE0-D3(BJ)": 43.1, "r²SCAN-D4": 32.1}, {"member": "a pair of neighbouring silanols (silica, as HOSiH2OSiH2OH), at its H–OSiH2OSiH2OH: Hf(CH3O)(MeCp)2(CH3) + HOSiH2OSiH2OH → Hf(OSiH2OSiH2OH)(CH3O)(MeCp)(CH3) + MeCpH (MeCp is methylcyclopentadienyl, C6H7)", "note": "The proton passes straight from the first OH. ", "ωB97M-V": 26.7, "PW6B95-D3(BJ)": 32.3, "PBE0-D3(BJ)": 18.0, "r²SCAN-D4": 7.9}, {"member": "a phenolic hydroxyl (an oxidised carbon mask, or a resist, as C6H5OH), at its H–OC6H5: Hf(CH3O)(MeCp)2(CH3) + C6H5OH → Hf(OC6H5)(CH3O)(MeCp)(CH3) + MeCpH (MeCp is methylcyclopentadienyl, C6H7)", "note": "Its own record has doubts.", "ωB97M-V": 52.7, "PW6B95-D3(BJ)": 60.8, "PBE0-D3(BJ)": 44.6, "r²SCAN-D4": 35.6}, {"member": "a silanol on nitride (silicon nitride, as Si(OH)(NH2)3), at its H–OSi(NH2)3: Hf(CH3O)(MeCp)2(CH3) + Si(OH)(NH2)3 → Hf(OSi(NH2)3)(CH3O)(MeCp)(CH3) + MeCpH (MeCp is methylcyclopentadienyl, C6H7)", "ωB97M-V": 44.0, "PW6B95-D3(BJ)": 51.8, "PBE0-D3(BJ)": 35.9, "r²SCAN-D4": 26.4}, {"member": "a silanone, which is an Si=O (silica, as Si(O)(OSiH3)2), at its Si–O: Hf(CH3O)(MeCp)2(CH3) + Si(O)(OSiH3)2 → Hf(OSi(OSiH3)2(cyclo[C(CH3)CHCHCHCH]))(CH3O)(MeCp)(CH3) (MeCp is methylcyclopentadienyl, C6H7)", "ωB97M-V": 6.0, "PW6B95-D3(BJ)": 5.9, "PBE0-D3(BJ)": 12.2, "r²SCAN-D4": 5.0}, {"member": "a silazane ring of two Si (silicon nitride, as cyclo[NHSiH2NHSiH2]), at its H–cyclo[NSiH2NHSiH2]: Hf(CH3O)(MeCp)2(CH3) + cyclo[NHSiH2NHSiH2] → Hf(cyclo[NSiH2NHSiH2])(CH3O)(MeCp)(CH3) + MeCpH (MeCp is methylcyclopentadienyl, C6H7)", "note": "Its own record has doubts.", "ωB97M-V": 110.4, "PW6B95-D3(BJ)": 109.5, "PBE0-D3(BJ)": 94.1, "r²SCAN-D4": 92.1}, {"member": "a silazane ring of two Si (silicon nitride, as cyclo[NHSiH2NHSiH2]), at its Si–N: Hf(CH3O)(MeCp)2(CH3) + cyclo[NHSiH2NHSiH2] → Hf(NHSiH2NHSiH2(cyclo[C(CH3)CHCHCHCH]))(CH3O)(MeCp)(CH3) (MeCp is methylcyclopentadienyl, C6H7)", "note": "The highest saddle is also held by another of the model's groups (Hf–H 2.20 Å, order 0.21). Unless that is a neighbouring group of the site itself, a surface may not offer it, so the saddle may lie too low. Its own record has other doubts.", "ωB97M-V": 88.9, "PW6B95-D3(BJ)": 77.7, "PBE0-D3(BJ)": 71.1, "r²SCAN-D4": 75.3}, {"member": "a siloxane ring of three Si (silica, as cyclo[OSiH2OSiH2OSiH2]), at its Si–O: Hf(CH3O)(MeCp)2(CH3) + cyclo[OSiH2OSiH2OSiH2] → Hf(OSiH2OSiH2OSiH2(cyclo[C(CH3)CHCHCHCH]))(CH3O)(MeCp)(CH3) (MeCp is methylcyclopentadienyl, C6H7)", "note": "Its own record has doubts.", "ωB97M-V": 156.3, "PW6B95-D3(BJ)": 152.0, "PBE0-D3(BJ)": 150.4, "r²SCAN-D4": 150.7}, {"member": "a siloxane ring of two Si (silica, as cyclo[OSiH2OSiH2]), at its Si–O: Hf(CH3O)(MeCp)2(CH3) + cyclo[OSiH2OSiH2] → Hf(OSiH2OSiH2(cyclo[C(CH3)CHCHCHCH]))(CH3O)(MeCp)(CH3) (MeCp is methylcyclopentadienyl, C6H7)", "ωB97M-V": 65.2, "PW6B95-D3(BJ)": 66.6, "PBE0-D3(BJ)": 57.9, "r²SCAN-D4": 56.0}, {"member": "an amino group (silicon nitride, as Si(NH2)4), at its H–NHSi(NH2)3: Hf(CH3O)(MeCp)2(CH3) + Si(NH2)4 → Hf(NHSi(NH2)3)(CH3O)(MeCp)(CH3) + MeCpH (MeCp is methylcyclopentadienyl, C6H7)", "note": "The highest saddle is also held by another of the model's groups (Hf–N 2.42 Å, order 0.40). Unless that is a neighbouring group of the site itself, a surface may not offer it, so the saddle may lie too low.", "ωB97M-V": 88.0, "PW6B95-D3(BJ)": 81.8, "PBE0-D3(BJ)": 70.6, "r²SCAN-D4": 67.7}, {"member": "an amino group (silicon nitride, as Si(NH2)4), at its Si–NH2: Hf(CH3O)(MeCp)2(CH3) + Si(NH2)4 → Hf(CH3O)(MeCp)(CH3)(NH2) + Si(NH2)3(cyclo[C(CH3)CHCHCHCH]) (MeCp is methylcyclopentadienyl, C6H7)", "note": "The highest saddle is also held by another of the model's groups (Hf–N 2.41 Å, order 0.47). Unless that is a neighbouring group of the site itself, a surface may not offer it, so the saddle may lie too low.", "ωB97M-V": 119.8, "PW6B95-D3(BJ)": 114.0, "PBE0-D3(BJ)": 111.9, "r²SCAN-D4": 115.4}, {"member": "an imide bridge (silicon nitride, as SiH3NHSiH3), at its H–N(SiH3)2: Hf(CH3O)(MeCp)2(CH3) + SiH3NHSiH3 → Hf(N(SiH3)2)(CH3O)(MeCp)(CH3) + MeCpH (MeCp is methylcyclopentadienyl, C6H7)", "ωB97M-V": 112.8, "PW6B95-D3(BJ)": 112.2, "PBE0-D3(BJ)": 98.9, "r²SCAN-D4": 95.5}, {"member": "boron's hydroxyl (silica, as B(OH)(OSiH3)2), at its H–OB(OSiH3)2: Hf(CH3O)(MeCp)2(CH3) + B(OH)(OSiH3)2 → Hf(OB(OSiH3)2)(CH3O)(MeCp)(CH3) + MeCpH (MeCp is methylcyclopentadienyl, C6H7)", "note": "Its own record has doubts.", "ωB97M-V": 62.0, "PW6B95-D3(BJ)": 68.1, "PBE0-D3(BJ)": 57.2, "r²SCAN-D4": 45.2}], "agreement": {"margin": 4.0, "all methods": {"on_each_member's_sign": {"agree": 15, "disagree": 0}, "on_each_pair's_order": {"agree": 98, "disagree": 1, "too_close_to_tell": 6}}, "PW6B95-D3(BJ) against ωB97M-V": {"on_each_member's_sign": {"agree": 15, "disagree": 0}, "on_each_pair's_order": {"agree": 99, "disagree": 0, "too_close_to_tell": 6}, "mean_difference": -1.51, "mean_absolute_difference_as_percent_of_the_mean_size": 6.9, "mean_absolute_difference_in_changes_between_members_as_percent_of_their_mean_size": 14.4}, "PBE0-D3(BJ) against ωB97M-V": {"on_each_member's_sign": {"agree": 15, "disagree": 0}, "on_each_pair's_order": {"agree": 100, "disagree": 0, "too_close_to_tell": 5}, "mean_difference": -9.89, "mean_absolute_difference_as_percent_of_the_mean_size": 11.9, "mean_absolute_difference_in_changes_between_members_as_percent_of_their_mean_size": 10.9}, "r²SCAN-D4 against ωB97M-V": {"on_each_member's_sign": {"agree": 15, "disagree": 0}, "on_each_pair's_order": {"agree": 99, "disagree": 0, "too_close_to_tell": 6}, "mean_difference": -13.5, "mean_absolute_difference_as_percent_of_the_mean_size": 15.0, "mean_absolute_difference_in_changes_between_members_as_percent_of_their_mean_size": 11.2}}}]}